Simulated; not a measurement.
{"formula": "Fr2SeBr4", "space_group": "I4/mmm", "property": "relaxed structure and formation energy", "method": {"name": "r²SCAN+rVV10", "program": "dft", "known_error": "On compounds with a large volume per atom in our tests, it missed measured formation enthalpies by 0.06 eV per atom and volumes by 1.7% on average."}, "notes": ["A learned potential took the relaxation's first steps, and DFT finished it. No distortion of lower symmetry was looked for, except any that an order of spins or orbitals brings, so the crystal may be unstable against one.", "The values with spin–orbit coupling rest on a further run, with no atom moved. All the others leave it out.", "The hull is built from a list of measured and predicted phases of these elements, in the same method. Most of those were relaxed by a learned potential and then loosely by DFT, which in a few left the potential's cell as it was.", "Our list of phases has no other structure of this formula, so none was compared.", "Nearly all the compounds of Fr from which the hull is built are copies of like elements' compounds, so a missing competing phase is likelier than usual.", "Francium has no stable isotope, so this crystal is radioactive.", "The gap of a halide in r²SCAN+rVV10 is typically 25 to 35% too narrow, by our tests."], "structure": {"cell": {"a": 7.776, "c": 10.009}, "sites": [["Fr", "4d", 0, 0.5, 0.25], ["Se", "2a", 0, 0, 0], ["Br", "8h", 0.2384, 0.2384, 0]], "relaxed_in": "r²SCAN+rVV10", "before_relaxation": {"source": "a guess, made by putting other elements into another crystal's structure, with its cell estimated from like compounds, by learned potentials and a fit to DFT's volumes", "space_group": "I4/mmm", "cell": {"a": 7.998, "c": 9.824}, "sites": [["Fr", "4d", 0, 0.5, 0.25], ["Se", "2a", 0, 0, 0], ["Br", "8h", 0.2362, 0.2362, 0]]}}, "values": {"formation_energy_eV_per_atom": -1.2, "energy_above_hull_meV_per_atom": 65, "band_gap_eV": 2.1, "gap_is_direct": false, "least_direct_gap_eV": 2.15, "density_g_per_cm3": 4.63, "volume_Å3_per_atom": 43.23, "magnetic_order": "none", "formation_energy_with_spin_orbit_eV_per_atom": -1.198, "band_gap_with_spin_orbit_eV": 2.09, "least_direct_gap_with_spin_orbit_eV": 2.14, "dimensions_of_bonding": 3, "is_polar": false, "nearest_neighbours_Å": {"Se–Br": 2.62, "Fr–Br": 3.72}, "neighbours": {"Fr": "8 Br at 3.72 Å [distorted FrBr₈ cube]", "Se": "4 Br at 2.62 Å [SeBr₄ square]", "Br": "1 Se at 2.62 Å and 4 Fr at 3.72 Å"}, "lowest_mixture_of_other_formulas": [{"formula": "Fr2SeBr6", "space_group": "Fm-3m", "share_of_atoms": 0.643, "formation_energy_eV_per_atom": -1.082, "structure_is_by_analogy": true}, {"formula": "FrBr", "space_group": "Pm-3m", "share_of_atoms": 0.286, "formation_energy_eV_per_atom": -1.992, "structure_is_by_analogy": true}, {"formula": "Se", "share_of_atoms": 0.071}], "energy_above_that_mixture_meV_per_atom": 65}, "notes_on_the_results": {"notes": ["The formation energy is relative to bcc Fr (a calculated form, as the solid has never been made), trigonal Se and solid Br₂.", "The relaxed crystal is itself among the listed phases, one built by analogy with a form of Cs₂SeBr₄.", "No moments survive from a start with parallel spins.", "The band gap is indirect, from the zone-boundary point k = (0.5, 0.5, 0.5) to a point near k = (0.5, 0, 0). The least direct gap lies at a point near k = (0.5, 0, 0). Here k is in the reciprocal axes of the conventional cell."]}, "run_times": {"relaxation_and_ground_state": ["The learned potential PET-MAD, first guess at the structure, which DFT may not use (7 atoms): 13 s on 4 vCPUs (Intel Xeon).", "r²SCAN+rVV10 single point, 2 runs (7 atoms, 3×3×3 k-mesh): 31 s and 73 s (spin-polarised) on 4 vCPUs (Intel Xeon).", "r²SCAN+rVV10 relaxation (7 atoms, 3×3×3 k-mesh, 7 steps): 2.0 min on 4 vCPUs (Intel Xeon).", "r²SCAN+rVV10 relaxation (7 atoms, 5×5×5 k-mesh, 5 steps): 37 s on 16 vCPUs (Intel Xeon).", "r²SCAN+rVV10 single point with band energies, 2 runs (7 atoms, 3×3×3 k-mesh): 30 s (bands at 20 k-points) and 31 s (bands at 39 k-points) on 4 vCPUs (Intel Xeon).", "r²SCAN+rVV10+SOC single point with band energies (7 atoms, 3×3×3 k-mesh, bands at 12 k-points): 43 s on 16 vCPUs (Intel Xeon).", "Together these used 41 vCPU-minutes."]}}